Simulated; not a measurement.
{"material": "C2/m TaAs₂(20-1) on Fm-3m PrN(100)", "family": "metals on semiconductors and insulators", "design": {"substrate": "PrN", "film": "TaAs2", "fit": 1}, "method": "One abrupt interface between two stoichiometric slabs in vacuum, at 0 K, with the film strained to the substrate. Indices are on the axes of each space group's standard setting. Each crystal was relaxed beforehand in r²SCAN+rVV10 in VASP. The learned potential PET-MAD ranked its faces and endings, and with D3 chose the arrangement, and but for magnetic metals and some other magnets set the film's thinning and inner displacements and each slab's far face, which DFT holds as they are. r²SCAN+rVV10 in our DFT code (PAW, 480 eV, dipole correction) relaxed up to 6 Å on each side of the interface, and the same atoms of each slab alone, for up to three pairs of endings. The values are those of the pair with the highest work of separation less the cost of its two cuts, which is the potential's less what the bare slabs gain in DFT. Band edges are those of the unstrained bulk crystals in HSE06, plus any spin–orbit shift from r²SCAN in VASP, lined up by the atoms' potentials in each slab's middle, and followed to the interface along any field there.", "check_against_measurements": {"summary": "The barriers were compared with published measurements on 249 pairs, whatever face was measured and with a pair's two barriers related by its measured gap, and were 0.45 eV off for electrons and 0.53 for holes (root mean square), with the largest misses on wide gaps. Their differences between two substrates under one metal beat predicting none, though for electrons only narrowly without the gaps of over 5 eV, but those between two metals on one substrate didn't: they were 0.44 eV off against 0.38, though 70% of those measured at 0.2 eV or more had the right sign. The works were compared with those of 62 pairs, mostly from liquid drops on ceramics or glass and then raised by 28% (the median by which the solid metals' calculated surface energies exceed their liquids' measured surface tensions), and were 0.76 J/m² too high on average, most of all on nitrides, SiC and diamond, and their differences were worse than predicting none (1.04 against 0.54 J/m²). The dipole is unchecked. Where two metals' barriers were calculated to differ by 0.65 eV or more, the measured difference was typically a third of that, so a ranking of metals is the calculation's, and may not hold in real contacts. The 25 electron barriers that were calculated at 0.6 eV or less, with 1.5 eV or more for holes, were 0.5 eV too low on average. About a fifth of the library was added after this comparison: most of its magnets, ordered alloys and semimetals, every crystal of over 24 atoms, and those with Pr, Nd or a noble gas. Eleven electron barriers with those metals, seven of them Cr's, were then 0.77 eV off, or 0.43 without Cr on BN, which was 2.2 eV too low. Three more were stopped unfinished.", "properties": {"electron barrier": {"bar": "missed, with an error in a change of substrate of 0.63 eV, against a bar of 0.40 and 1.31 for predicting no change", "least_change_taken_as_resolved": "0.65 eV"}, "hole barrier": {"bar": "missed, with an error in a change of substrate of 0.80 eV, against a bar of 0.40 and 1.71 for predicting no change", "least_change_taken_as_resolved": "0.8 eV"}}, "failed": {"a barrier's change between two metals on one substrate": "an error of 0.44 eV, against a bar of 0.40 and 0.38 for predicting no change", "work of separation": "an error in a change of 1.04 J/m², against a bar of 0.45 and 0.54 for predicting no change"}}, "known_limit": "Against measurements of liquid metals on crystals with a gap, this method's works of separation did worse than predicting no change. They are those of ideal, clean faces, and can be many times the measured ones, above all on diamond, SiC and nitrides.", "warnings": ["The 4f electrons of Pr are held in the core, as for a trivalent atom, by pslibrary's PAW files with an added f projector that was set by agreement with VASP.", "In real PrN, 4f levels can lie inside this gap, which may then be narrower, and neither code has them.", "Nothing tests how far the two crystals would react in time, or whether this interface could be grown. Other faces, endings or oxygen contents can give very different values."], "caution": "Some of these results are doubtful; see the notes after them.", "substrate": {"formula": "PrN", "space_group": "Fm-3m", "lattice_lengths_A": [5.202, 5.202, 5.202], "face": "(100)", "cells_in_the_ending": 1, "outer_planes_before_relaxing": "PrN, PrN at 2.6 Å", "on_the_relaxed_bare_face": "each element's outermost atom lies at a depth of 0.0 Å for Pr and 0.1 Å for N", "hse06_gap_eV": 0.42, "r2scan_rvv10_gap_without_spin_orbit_coupling_eV": 0.06, "spin_orbit_coupling_included": true, "bare_ionisation_energy_eV": 3.54, "bare_electron_affinity_eV": 3.12}, "film": {"formula": "TaAs2", "space_group": "C2/m", "lattice_lengths_A": [9.348, 3.406, 7.78], "face": "(20-1)", "cells_in_the_ending": 1, "outer_planes_before_relaxing": "As₂, Ta at 0.8 Å, Ta at 1.9 Å, As₂ at 2.6 Å", "on_the_relaxed_bare_face": "each element's outermost atom lies at a depth of 0.0 Å for As and 0.9 Å for Ta", "note": "The lattice lengths are the unstrained crystal's, and the bare levels the strained film's.", "bare_work_function_eV": 5.48}, "fit": "5 cells of TaAs₂(20-1) on 8 of PrN(100), with [132] along [01-3], in 108.3 Å² and 234 atoms; the film is strained by −3.2% and −3.4% in the plane and +1.7% along its normal", "values": {"electron_barrier_eV": 0.11, "hole_barrier_eV": 0.31, "work_of_separation_J_per_m2": 1.06, "shortest_distance_across_A": 1.83, "interface_dipole_eV": 2.25}, "standard_errors": {"electron_barrier_eV": 0.2, "hole_barrier_eV": 0.2, "interface_dipole_eV": 0.2}, "definitions": {"electron_barrier_eV": "The substrate's conduction edge less the Fermi level.", "hole_barrier_eV": "The Fermi level less the substrate's valence edge.", "work_of_separation_J_per_m2": "The energy to part the interface into two relaxed slabs, with the film still strained.", "shortest_distance_across_A": "The shortest distance between an atom of the substrate and one of the film.", "interface_dipole_eV": "How far joining raises the film's levels against the substrate's, from where a common vacuum level puts them.", "standard_errors": "Rough allowances for tied endings, a field in a slab, charge in r²SCAN's bands or a semimetal's gap on the k-mesh. They aren't statistical, and leave out the method's own error."}, "search": ["the learned potential PET-MAD, with D3's dispersion, relaxed 32 placings, and has a work of separation of 1.46 J/m² for this one", "PrN ends, before relaxing and in one cell of its face, in PrN, PrN at 2.6 Å", "TaAs₂ ends, before relaxing and in one cell of its face, in As₂, Ta at 0.8 Å, Ta at 1.9 Å, As₂ at 2.6 Å", "the potential has no spin, and was given La in place of Pr"], "other_endings": [], "bonding": "shortest distance across 1.83 Å (As–N, the film's atom first); contacts within 1.17 times their covalent radii and 0.7 Å of both atoms' shortest: As–N 0.9 per nm² at 1.83 Å, As–Pr 12.9 per nm² at 3.08–3.75 Å, Ta–Pr 1.8 per nm² at 3.76–3.99 Å", "structure": {"cell_A": [[3.679, 7.357, 0.0], [-11.036, 7.357, 0.0], [0.0, 0.0, 50.4]], "symbols": "Pr N Pr N Pr N Pr N Pr N Pr N Pr N Pr N Pr N Pr N Pr N Pr N Pr N Pr N Pr N Pr N Pr N Pr N Pr N Pr N Pr N Pr N Pr N Pr N Pr N Pr N Pr N Pr N Pr N Pr N Pr N Pr N Pr N Pr N Pr N Pr N Pr N Pr N Pr N Pr N Pr N Pr N Pr N Pr N Pr N Pr N Pr N Pr N Pr N Pr N Pr N Pr N Pr N Pr N Pr N Pr N Pr N Pr N Pr N Pr N Pr N Pr N Pr N Pr N Pr N Pr N Pr N Pr N Pr N Pr N Pr N Pr N As As Ta Ta As As As As Ta Ta As As As As Ta Ta As As As As Ta Ta As As As As Ta Ta As As As As Ta Ta As As As As Ta Ta As As As As Ta Ta As As As As Ta Ta As As As As Ta Ta As As As As Ta Ta As As As As Ta Ta As As As As Ta Ta As As As As Ta Ta As As As As Ta Ta As As", "substrate_atoms": 144, "positions_from_the_learned_potential_A": [[-7.36, 7.36, 7.22], [-5.52, 9.19, 7.33], [-5.52, 9.2, 9.78], [-7.36, 7.36, 9.69], [-3.68, 11.04, 12.42], [-5.52, 9.2, 12.42], [-5.52, 9.2, 15.02], [-7.36, 11.04, 15.02], [-7.36, 7.36, 17.62], [-5.52, 9.2, 17.62], [-5.52, 9.2, 20.22], [-3.68, 7.36, 20.22], [-7.36, 7.36, 22.82], [-5.52, 9.2, 22.82], [-5.51, 9.21, 25.47], [-7.38, 7.34, 25.49], [-7.34, 7.46, 28.14], [-5.55, 9.17, 27.86], [-7.36, 11.04, 7.22], [-5.52, 12.87, 7.33], [-5.52, 12.88, 9.78], [-7.36, 11.04, 9.69], [-7.36, 7.36, 12.42], [-5.52, 12.88, 12.42], [-5.52, 12.88, 15.02], [-11.04, 7.36, 15.02], [-7.36, 11.04, 17.62], [-5.52, 12.88, 17.62], [-5.52, 12.88, 20.22], [-3.68, 11.04, 20.22], [-7.36, 11.04, 22.82], [-5.52, 12.88, 22.82], [-5.5, 12.86, 25.52], [-7.33, 11.06, 25.48], [-7.47, 11.0, 28.15], [-5.41, 12.86, 28.07], [-3.68, 3.68, 7.22], [-1.84, 5.51, 7.33], [-1.84, 5.52, 9.78], [-3.68, 3.68, 9.69], [-0.0, 7.36, 12.42], [-1.84, 5.52, 12.42], [-1.84, 5.52, 15.02], [-3.68, 7.36, 15.02], [-3.68, 3.68, 17.62], [-1.84, 5.52, 17.62], [-1.84, 5.52, 20.22], [-0.0, 3.68, 20.22], [-3.68, 3.68, 22.82], [-1.84, 5.52, 22.82], [-1.86, 5.52, 25.44], [-3.67, 3.67, 25.43], [-3.58, 3.7, 28.17], [-1.76, 5.48, 27.83], [-3.68, 7.36, 7.22], [-1.84, 9.19, 7.33], [-1.84, 9.2, 9.78], [-3.68, 7.36, 9.69], [-3.68, 3.68, 12.42], [-1.84, 9.2, 12.42], [-1.84, 9.2, 15.02], [-3.68, 11.04, 15.02], [-3.68, 7.36, 17.62], [-1.84, 9.2, 17.62], [-1.84, 9.2, 20.22], [-0.0, 7.36, 20.22], [-3.68, 7.36, 22.82], [-1.84, 9.2, 22.82], [-1.84, 9.2, 25.47], [-3.69, 7.37, 25.45], [-3.75, 7.37, 28.16], [-1.88, 9.1, 27.89], [-3.68, 11.04, 7.22], [-5.52, 5.51, 7.33], [-5.52, 5.52, 9.78], [-3.68, 11.04, 9.69], [-3.68, 7.36, 12.42], [-5.52, 5.52, 12.42], [-5.52, 5.52, 15.02], [-7.36, 7.36, 15.02], [-3.68, 11.04, 17.62], [-5.52, 5.52, 17.62], [-5.52, 5.52, 20.22], [-3.68, 3.68, 20.22], [-3.68, 11.04, 22.82], [-5.52, 5.52, 22.82], [-5.52, 5.52, 25.48], [-3.69, 11.04, 25.49], [-3.52, 10.96, 28.19], [-5.45, 5.42, 27.84], [-11.03, 7.36, 7.22], [-9.2, 9.19, 7.33], [-9.2, 9.2, 9.78], [-0.0, 0.0, 9.69], [-7.36, 11.04, 12.42], [-9.2, 9.2, 12.42], [-9.2, 9.2, 15.02], [0.0, 3.68, 15.02], [0.0, 0.0, 17.62], [-9.2, 9.2, 17.62], [-9.2, 9.2, 20.22], [-7.36, 7.36, 20.22], [0.0, 0.0, 22.82], [-9.2, 9.2, 22.82], [-9.2, 9.19, 25.44], [-11.0, 7.33, 25.46], [-0.07, 0.07, 28.08], [-9.22, 9.19, 27.83], [0.0, 3.68, 7.22], [1.84, 5.51, 7.33], [1.84, 5.52, 9.78], [-0.0, 3.68, 9.69], [3.68, 7.36, 12.42], [1.84, 5.52, 12.42], [1.84, 5.52, 15.02], [0.0, 7.36, 15.02], [0.0, 3.68, 17.62], [1.84, 5.52, 17.62], [1.84, 5.52, 20.22], [-7.36, 11.04, 20.22], [0.0, 3.68, 22.82], [1.84, 5.52, 22.82], [1.84, 5.5, 25.43], [-0.0, 3.69, 25.44], [-0.04, 3.7, 28.11], [1.9, 5.54, 27.8], [0.0, 7.36, 7.22], [-1.84, 1.83, 7.33], [-1.84, 1.84, 9.78], [-0.0, 7.36, 9.69], [-0.0, 3.68, 12.42], [-1.84, 1.84, 12.42], [-1.84, 1.84, 15.02], [-3.68, 3.68, 15.02], [0.0, 7.36, 17.62], [-1.84, 1.84, 17.62], [-1.84, 1.84, 20.22], [3.68, 7.36, 20.22], [0.0, 7.36, 22.82], [-1.84, 1.84, 22.82], [-1.85, 1.86, 25.43], [-0.01, 7.37, 25.43], [-0.04, 7.33, 28.01], [-1.78, 1.84, 27.8], [0.27, 8.13, 43.18], [-0.05, 2.46, 42.99], [2.69, 7.51, 42.24], [-9.32, 10.69, 41.16], [-10.28, 8.37, 40.51], [1.23, 8.61, 40.28], [-9.09, 10.81, 38.43], [0.21, 0.74, 38.21], [1.45, 8.72, 37.58], [-9.08, 8.97, 36.45], [-0.49, 2.24, 35.82], [1.47, 6.89, 35.59], [-8.83, 9.1, 33.77], [-1.04, 1.96, 33.53], [1.71, 6.99, 32.87], [0.7, 2.83, 31.86], [-0.22, 0.56, 31.08], [0.21, 8.1, 30.92], [1.74, 5.19, 43.18], [-9.61, 6.87, 42.99], [-6.87, 11.92, 42.24], [-7.85, 7.75, 41.16], [-5.13, 12.79, 40.51], [2.7, 5.67, 40.28], [-7.62, 7.87, 38.43], [-5.67, 12.51, 38.21], [-8.12, 13.14, 37.58], [-7.61, 6.03, 36.45], [-6.37, 14.01, 35.82], [-8.1, 11.3, 35.59], [-7.38, 6.17, 33.75], [-6.89, 13.72, 33.47], [-7.87, 11.41, 32.87], [-8.81, 7.25, 31.78], [-5.6, 12.7, 29.96], [1.68, 5.09, 30.84], [-7.82, 9.6, 43.18], [-4.46, 11.29, 42.99], [-5.4, 8.98, 42.24], [-6.38, 4.81, 41.16], [-3.66, 9.85, 40.51], [-6.86, 10.08, 40.28], [-6.15, 4.93, 38.43], [-4.2, 9.56, 38.21], [-6.65, 10.19, 37.58], [-2.46, 10.44, 36.45], [-4.9, 11.07, 35.82], [-6.62, 8.36, 35.59], [-2.24, 10.56, 33.74], [-5.44, 10.83, 33.49], [-6.39, 8.51, 32.88], [-3.76, 11.74, 31.78], [-4.6, 9.38, 30.98], [-7.9, 9.54, 30.89], [-6.35, 6.66, 43.18], [-2.99, 8.34, 42.99], [-3.93, 6.04, 42.24], [-1.23, 9.22, 41.16], [-2.19, 6.9, 40.51], [-5.39, 7.14, 40.28], [-1.0, 9.34, 38.43], [-2.73, 6.62, 38.21], [-5.18, 7.25, 37.58], [-0.99, 7.5, 36.45], [-3.43, 8.12, 35.82], [-5.16, 5.41, 35.59], [-0.75, 7.62, 33.76], [-3.96, 7.84, 33.51], [-4.93, 5.52, 32.87], [-2.23, 8.69, 31.8], [-3.12, 6.35, 31.02], [-6.27, 6.69, 30.92], [-4.88, 3.72, 43.18], [-1.52, 5.4, 42.99], [-2.46, 3.09, 42.24], [0.24, 6.28, 41.16], [-0.72, 3.96, 40.51], [-3.92, 4.2, 40.28], [0.47, 6.4, 38.43], [-1.26, 3.68, 38.21], [-3.7, 4.31, 37.58], [0.48, 4.56, 36.45], [-1.96, 5.18, 35.82], [-3.69, 2.47, 35.58], [0.73, 4.67, 33.78], [-2.49, 4.9, 33.51], [-3.46, 2.59, 32.84], [-0.71, 5.76, 31.83], [-1.67, 3.47, 30.94], [-5.07, 3.69, 30.89]], "relaxed_positions_A": [[-7.36, 7.36, 7.22], [-5.52, 9.19, 7.33], [-5.52, 9.2, 9.78], [-7.36, 7.36, 9.69], [-3.68, 11.04, 12.42], [-5.52, 9.2, 12.42], [-5.52, 9.2, 15.02], [-7.36, 11.04, 15.02], [-7.36, 7.36, 17.62], [-5.52, 9.2, 17.62], [-5.52, 9.2, 20.22], [-3.68, 7.36, 20.22], [-7.36, 7.36, 22.82], [-5.52, 9.2, 22.82], [-5.49, 9.22, 25.44], [-7.38, 7.34, 25.48], [-7.27, 7.45, 28.02], [-5.54, 9.15, 27.83], [-7.36, 11.04, 7.22], [-5.52, 12.87, 7.33], [-5.52, 12.88, 9.78], [-7.36, 11.04, 9.69], [-7.36, 7.36, 12.42], [-5.52, 12.88, 12.42], [-5.52, 12.88, 15.02], [-11.04, 7.36, 15.02], [-7.36, 11.04, 17.62], [-5.52, 12.88, 17.62], [-5.52, 12.88, 20.22], [-3.68, 11.04, 20.22], [-7.36, 11.04, 22.82], [-5.52, 12.88, 22.82], [-5.5, 12.86, 25.45], [-7.34, 11.06, 25.5], [-7.47, 10.98, 28.06], [-5.56, 12.78, 28.13], [-3.68, 3.68, 7.22], [-1.84, 5.51, 7.33], [-1.84, 5.52, 9.78], [-3.68, 3.68, 9.69], [0.0, 7.36, 12.42], [-1.84, 5.52, 12.42], [-1.84, 5.52, 15.02], [-3.68, 7.36, 15.02], [-3.68, 3.68, 17.62], [-1.84, 5.52, 17.62], [-1.84, 5.52, 20.22], [0.0, 3.68, 20.22], [-3.68, 3.68, 22.82], [-1.84, 5.52, 22.82], [-1.85, 5.52, 25.42], [-3.67, 3.68, 25.43], [-3.58, 3.7, 28.1], [-1.8, 5.5, 27.82], [-3.68, 7.36, 7.22], [-1.84, 9.19, 7.33], [-1.84, 9.2, 9.78], [-3.68, 7.36, 9.69], [-3.68, 3.68, 12.42], [-1.84, 9.2, 12.42], [-1.84, 9.2, 15.02], [-3.68, 11.04, 15.02], [-3.68, 7.36, 17.62], [-1.84, 9.2, 17.62], [-1.84, 9.2, 20.22], [0.0, 7.36, 20.22], [-3.68, 7.36, 22.82], [-1.84, 9.2, 22.82], [-1.83, 9.19, 25.43], [-3.68, 7.36, 25.43], [-3.69, 7.35, 28.06], [-1.88, 9.12, 27.85], [-3.68, 11.04, 7.22], [-5.52, 5.51, 7.33], [-5.52, 5.52, 9.78], [-3.68, 11.04, 9.69], [-3.68, 7.36, 12.42], [-5.52, 5.52, 12.42], [-5.52, 5.52, 15.02], [-7.36, 7.36, 15.02], [-3.68, 11.04, 17.62], [-5.52, 5.52, 17.62], [-5.52, 5.52, 20.22], [-3.68, 3.68, 20.22], [-3.68, 11.04, 22.82], [-5.52, 5.52, 22.82], [-5.51, 5.51, 25.44], [-3.7, 11.04, 25.48], [-3.51, 10.95, 28.09], [-5.52, 5.47, 27.82], [-11.03, 7.36, 7.22], [-9.2, 9.19, 7.33], [-9.2, 9.2, 9.78], [-0.0, 0.0, 9.69], [-7.36, 11.04, 12.42], [-9.2, 9.2, 12.42], [-9.2, 9.2, 15.02], [0.0, 3.68, 15.02], [0.0, 0.0, 17.62], [-9.2, 9.2, 17.62], [-9.2, 9.2, 20.22], [-7.36, 7.36, 20.22], [0.0, 0.0, 22.82], [-9.2, 9.2, 22.82], [-9.21, 9.19, 25.42], [-11.0, 7.34, 25.45], [-0.08, 0.1, 27.99], [-9.23, 9.22, 27.82], [0.0, 3.68, 7.22], [1.84, 5.51, 7.33], [1.84, 5.52, 9.78], [-0.0, 3.68, 9.69], [3.68, 7.36, 12.42], [1.84, 5.52, 12.42], [1.84, 5.52, 15.02], [0.0, 7.36, 15.02], [0.0, 3.68, 17.62], [1.84, 5.52, 17.62], [1.84, 5.52, 20.22], [-7.36, 11.04, 20.22], [0.0, 3.68, 22.82], [1.84, 5.52, 22.82], [1.84, 5.51, 25.42], [0.0, 3.69, 25.42], [-0.03, 3.7, 28.03], [1.84, 5.54, 27.8], [0.0, 7.36, 7.22], [-1.84, 1.83, 7.33], [-1.84, 1.84, 9.78], [-0.0, 7.36, 9.69], [0.0, 3.68, 12.42], [-1.84, 1.84, 12.42], [-1.84, 1.84, 15.02], [-3.68, 3.68, 15.02], [0.0, 7.36, 17.62], [-1.84, 1.84, 17.62], [-1.84, 1.84, 20.22], [3.68, 7.36, 20.22], [0.0, 7.36, 22.82], [-1.84, 1.84, 22.82], [-1.86, 1.87, 25.4], [-0.01, 7.37, 25.42], [-0.02, 7.36, 27.97], [-1.81, 1.83, 27.78], [0.22, 8.13, 43.23], [-0.09, 2.45, 43.04], [2.65, 7.5, 42.29], [-9.37, 10.69, 41.21], [-10.33, 8.37, 40.56], [1.19, 8.61, 40.33], [-9.14, 10.81, 38.48], [0.17, 0.73, 38.26], [1.4, 8.72, 37.63], [-9.13, 8.97, 36.5], [-0.53, 2.23, 35.86], [1.42, 6.89, 35.66], [-8.9, 9.09, 33.8], [-1.09, 1.95, 33.57], [1.64, 6.99, 32.93], [0.64, 2.79, 31.86], [-0.28, 0.52, 31.04], [0.18, 8.09, 30.97], [1.69, 5.18, 43.23], [-9.66, 6.87, 43.04], [-6.92, 11.92, 42.29], [-7.89, 7.75, 41.21], [-5.18, 12.78, 40.56], [2.66, 5.67, 40.33], [-7.67, 7.86, 38.48], [-5.72, 12.5, 38.26], [-8.16, 13.13, 37.63], [-7.65, 6.03, 36.5], [-6.42, 14.01, 35.86], [-8.15, 11.3, 35.65], [-7.43, 6.15, 33.75], [-6.96, 13.74, 33.5], [-7.93, 11.41, 32.93], [-8.88, 7.29, 31.8], [-5.21, 12.89, 29.93], [1.68, 5.08, 30.95], [-7.87, 9.6, 43.23], [-4.51, 11.28, 43.04], [-5.45, 8.98, 42.29], [-6.42, 4.8, 41.21], [-3.71, 9.84, 40.56], [-6.91, 10.08, 40.33], [-6.2, 4.92, 38.48], [-4.25, 9.56, 38.26], [-6.69, 10.19, 37.63], [-2.5, 10.44, 36.5], [-4.95, 11.06, 35.86], [-6.67, 8.36, 35.66], [-2.28, 10.55, 33.76], [-5.48, 10.82, 33.52], [-6.45, 8.49, 32.92], [-3.78, 11.68, 31.77], [-4.66, 9.38, 30.94], [-7.91, 9.61, 30.96], [-6.4, 6.66, 43.23], [-3.04, 8.34, 43.04], [-3.97, 6.03, 42.29], [-1.27, 9.22, 41.21], [-2.23, 6.9, 40.56], [-5.44, 7.14, 40.33], [-1.05, 9.34, 38.48], [-2.78, 6.62, 38.26], [-5.22, 7.25, 37.63], [-1.03, 7.5, 36.5], [-3.48, 8.12, 35.86], [-5.2, 5.42, 35.65], [-0.82, 7.62, 33.77], [-4.0, 7.88, 33.52], [-4.98, 5.53, 32.92], [-2.28, 8.73, 31.81], [-3.2, 6.38, 31.01], [-6.28, 6.73, 30.94], [-4.93, 3.71, 43.23], [-1.56, 5.4, 43.04], [-2.5, 3.09, 42.29], [0.2, 6.28, 41.21], [-0.76, 3.96, 40.56], [-3.96, 4.2, 40.33], [0.43, 6.39, 38.48], [-1.31, 3.68, 38.26], [-3.75, 4.3, 37.63], [0.44, 4.56, 36.5], [-2.0, 5.18, 35.86], [-3.73, 2.48, 35.64], [0.65, 4.66, 33.77], [-2.54, 4.92, 33.53], [-3.49, 2.6, 32.88], [-0.79, 5.76, 31.82], [-1.7, 3.46, 30.92], [-5.02, 3.72, 30.93]], "largest_force_eV_per_A": 0.057}, "notes_on_the_results": {"warnings": ["r²SCAN all but closes PrN's gap, so its edges are less sure.", "The Fermi level has reached r²SCAN's own conduction band, whose carriers hold it back, so the barriers are less sure. The edges are read just behind the relaxed atoms.", "TaAs₂ has few states at its Fermi level, which its faces, strain or doping can therefore move, and it's calculated without spin–orbit coupling.", "The joined cell has rearranged, moving an atom of As in TaAs₂ by 1.7 Å, and another search could end elsewhere."]}, "run_times": ["structure search with the learned potential PET-MAD and D3 (234 atoms): 407 s on 16 vCPUs (AMD EPYC).", "r²SCAN+rVV10 potentials and edges of a bulk crystal in our DFT code (2 atoms): 4 s on 16 vCPUs (AMD EPYC).", "HSE06 band edges of a bulk crystal in our DFT code (2 atoms): 28 s on 16 vCPUs (AMD EPYC).", "r²SCAN+rVV10 relaxation of a slab in our DFT code, 3 runs (90 to 234 atoms): 166 to 2,090 s each on 16 vCPUs (AMD EPYC).", "r²SCAN+rVV10 single point of a slab in our DFT code (234 atoms): 712 s on 60 vCPUs (AMD EPYC).", "r²SCAN+rVV10 single point of a slab in our DFT code, 2 runs (90 to 144 atoms): 126 to 273 s each on 16 vCPUs (AMD EPYC)."]}